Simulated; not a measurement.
{"formula": "AlPS4", "space_group": "P2_1/c", "property": "orbital make-up of the electronic states", "method": {"name": "r²SCAN+rVV10, with Löwdin's projections of the states", "program": "our DFT code", "known_error": "In our tests on 61 crystals, our DFT code and VASP agreed within 0.05 eV on a centre and 1 point on a share nine times in ten, but another choice of orbitals often changes a share by 10 to 60% of itself, and typically moves a centre by 0.1 eV, or by 0.3 for an early metal's d and 0.7 for a metal's p."}, "notes": ["Our DFT code projects the states on free atoms' orbitals, made orthogonal by Löwdin's method, and our own script averages over energy, so counts and shares are approximate.", "A shell's centre is the mean energy of the middle 80% of its filled states, over all its element's atoms, and its marks are the means around their 10% and 90% points. Its count includes its share of the bonds, so a formally empty shell has one too.", "Energies are from the valence-band top, and states are counted down to −17 eV. A shell may have gaps between its marks, so its centre is a mean and needn't be a level. Weight in a distant band can pull a mark far out, and the centre too.", "The shares of the highest filled and the lowest empty state are means over any states that are degenerate with them. Those within 0.3 eV can differ, since a flatter band nearby can outweigh that state.", "The rest of the states lies in shells that aren't named, such as most elements' outer s, or in no orbital, as between the atoms.", "The remaining notes are on the crystal's structure and ground state.", "The gap in r²SCAN+rVV10 is typically 20 to 30% too narrow, by our tests."], "structure": {"cell": {"a": 8.266, "b": 7.828, "c": 11.798, "beta": 133.36}, "sites": [["Al", "4e", 0.12, 0.032, 0.3854], ["P", "4e", 0.1389, 0.24, 0.6504], ["S", "4e", 0.2009, 0.7321, 0.9916], ["S", "4e", 0.2423, 0.2319, 0.0352], ["S", "4e", 0.2498, 0.0187, 0.7778], ["S", "4e", 0.2755, 0.0424, 0.2855]], "relaxed_in": "r²SCAN+rVV10", "starting_structure": "a guess, made by putting other elements into another crystal's structure, and relaxing or resizing it with learned potentials"}, "values": {"filled_shells": {"Al 3p": {"electrons_per_atom": 1.6, "centre_eV": null, "lower_mark_eV": null, "upper_mark_eV": -1.8}, "P 3p": {"electrons_per_atom": 2.8, "centre_eV": null, "lower_mark_eV": null, "upper_mark_eV": -4.1}, "S 3p": {"electrons_per_atom": 4.5, "centre_eV": -2.54, "lower_mark_eV": -6.0, "upper_mark_eV": -0.7}}, "shares_within_0.3_eV_of_the_valence_band_top_percent": {"S 3p": 97, "the rest": 2}, "shares_within_0.3_eV_of_the_conduction_band_bottom_percent": {"S 3p": 43, "Al 3p": 15, "P 3p": 4, "the rest": 38}, "shares_of_the_highest_filled_state_percent": {"S 3p": 97, "the rest": 2}, "shares_of_the_lowest_empty_state_percent": {"S 3p": 41, "Al 3p": 18, "P 3p": 4, "the rest": 37}}, "ground_state": {"method": "r²SCAN+rVV10", "program": "our DFT code", "energy_above_hull_meV_per_atom": 0, "magnetic_order": "none"}, "notes_on_the_results": {"notes": ["Part of Al 3p lies far down, among the s bands, which pull its lower mark down to −14.4 eV, and can pull its centre too, which comes out at −6.52 eV, so neither is given as a value.", "Part of P 3p lies far down, among the s bands, which pull its lower mark down to −13.3 eV, and can pull its centre too, which comes out at −7.57 eV, so neither is given as a value."]}, "run_times": {"this_property": ["Our DFT code, r²SCAN+rVV10 single point with density of states (24 atoms, 36 k-points, 7×7×7 k-mesh for the density of states): 35 s on 16 vCPUs (AMD EPYC)."]}}